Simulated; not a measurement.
{"title": "Ordered monolayers of R–NH₂ (R = dodecyl) on bare Re(0001)", "method": "Plane-wave PAW DFT in VASP 6.6.1, at 0 K with no vibrations. rev-vdW-DF2 relaxed the structures, and r²SCAN+rVV10, optB88-vdW and BEEF-vdW are single points on those. The three vdW-DFs use VASP's recommended PAW datasets at 500 eV, and r²SCAN+rVV10 harder ones at 600 eV. The single points have real-space projectors, a dipole correction and on a metal a finer mesh of k-points than the relaxations. Smearing is Gaussian, of 0.15 eV on a metal and otherwise 0.03, and energies are extrapolated to none. At each density, rigid molecules with extended chains were packed from random starts, the learned potential PET-MAD-S with D3 relaxed and varied the best of those, and DFT relaxed the lowest few. The free molecule is the lowest of up to four conformers, with its chain extended.", "known_errors": "This kind of calculation missed our marks against measured monolayers, each of which was compared at its measured density, or else at the one with the lowest energy per molecule. For 33 layers the change of work function was off by 0.5 to 0.6 eV (69 to 87%, by the functional), mostly too negative, which is about as poor as guessing one value. Only 8 of those were measured from a clean face, and there rev-vdW-DF2 was off by 0.4 eV (56%). The tilts of 22 were off by 23° (109%), mostly too large. The thicknesses of 13 were off by 18%, and the densities of 18 by 19%, both mostly too small. The energies are unchecked. A second, harder search of 55 random layers found a packing over 0.1 eV lower for 3 of them, by up to 0.3 eV (16%). It moved their changes of work function, which depend strongly on the packing, by about 0.14 eV (12%) on average, and by up to 1.6 eV. Finer k-points moved 16 layers' energies by at most 0.02 eV (0.3% on average). The layer is a perfect crystal with at most three molecules in its cell, on a flat face. So small a cell can space the heads unevenly, which overstates a layer's crowding. A real layer has disordered chains, domains and pinholes, and may rebuild the face, as thiolates do on Cu, Ag and Au by binding adatoms. The search started from the stated form of the head, with acidic protons free to move, so another form may be lower. No barrier to forming the layer, or to its falling apart, was calculated. The energies leave out the entropy that a gas loses on binding, and any solvent, so they don't by themselves say which density forms. ", "face": {"name": "bare Re(0001)", "made": "The slab was cut from the bulk crystal, with 4 atomic layers. The lowest 2 are held at the bulk's places. It keeps the lattice constants of r²SCAN+rVV10, and was relaxed again in each layer's own cell."}, "molecule": {"formula": "C₁₂H₂₇N", "smiles": "NCCCCCCCCCCCC", "R": "dodecyl"}, "equation": "R–NH₂ → RNH₂*", "notation": "* marks what is on the face, and a negative energy is downhill from the clean face and the gas. A tilt is from the face's normal, and the thickness runs from the clean face's highest atom to each molecule's highest, both other than H, and is averaged over the cell's molecules. The change of work function is that of the vacuum level over the face, against that under the slab.", "layers": [{"molecules_per_nm²": 5.08, "area_per_molecule_Å²": 19.7, "molecules_in_the_cell": 1, "k_points": "10×10", "energy_of_the_equation_per_molecule_eV": {"rev-vdW-DF2": -1.81, "r²SCAN+rVV10": -1.89, "optB88-vdW": -2.2, "BEEF-vdW": -1.18}, "energy_per_area_in_rev-vdW-DF2_eV_per_nm²": -9.2, "change_of_work_function_eV": {"rev-vdW-DF2": -3.05, "r²SCAN+rVV10": -3.19, "optB88-vdW": -3.05, "BEEF-vdW": -3.03}, "work_function_of_the_clean_slab_eV": {"rev-vdW-DF2": 5.29, "r²SCAN+rVV10": 5.17, "optB88-vdW": 5.25, "BEEF-vdW": 5.23}, "tilt_of_each_tail_degrees": [30], "thickness_Å": 15.7, "gauche_bonds_within_the_cell's_tails": 0, "each_molecule's_bonds_to_the_face_Å": ["N–Re 2.32"], "packings_relaxed_with_the_potential": 60, "DFT's_other_packings_above_it_eV_per_molecule": [0.0, 0.01]}, {"molecules_per_nm²": 4.36, "area_per_molecule_Å²": 22.9, "molecules_in_the_cell": 2, "k_points": "4×9", "energy_of_the_equation_per_molecule_eV": {"rev-vdW-DF2": -1.93, "r²SCAN+rVV10": -2.04, "optB88-vdW": -2.3, "BEEF-vdW": -1.34}, "energy_per_area_in_rev-vdW-DF2_eV_per_nm²": -8.4, "change_of_work_function_eV": {"rev-vdW-DF2": -2.85, "r²SCAN+rVV10": -2.97, "optB88-vdW": -2.84, "BEEF-vdW": -2.81}, "work_function_of_the_clean_slab_eV": {"rev-vdW-DF2": 5.29, "r²SCAN+rVV10": 5.17, "optB88-vdW": 5.26, "BEEF-vdW": 5.24}, "tilt_of_each_tail_degrees": [41, 41], "thickness_Å": 14.0, "gauche_bonds_within_the_cell's_tails": 0, "each_molecule's_bonds_to_the_face_Å": ["N–Re 2.32", "N–Re 2.29"], "packings_relaxed_with_the_potential": 80, "DFT's_other_packings_above_it_eV_per_molecule": [0.05, 0.06]}, {"molecules_per_nm²": 3.81, "area_per_molecule_Å²": 26.2, "molecules_in_the_cell": 1, "k_points": "8×9", "energy_of_the_equation_per_molecule_eV": {"rev-vdW-DF2": -2.04, "r²SCAN+rVV10": -2.16, "optB88-vdW": -2.4, "BEEF-vdW": -1.39}, "energy_per_area_in_rev-vdW-DF2_eV_per_nm²": -7.8, "change_of_work_function_eV": {"rev-vdW-DF2": -2.7, "r²SCAN+rVV10": -2.8, "optB88-vdW": -2.68, "BEEF-vdW": -2.66}, "work_function_of_the_clean_slab_eV": {"rev-vdW-DF2": 5.27, "r²SCAN+rVV10": 5.18, "optB88-vdW": 5.26, "BEEF-vdW": 5.24}, "tilt_of_each_tail_degrees": [49], "thickness_Å": 12.1, "gauche_bonds_within_the_cell's_tails": 0, "each_molecule's_bonds_to_the_face_Å": ["N–Re 2.29"], "packings_relaxed_with_the_potential": 73, "DFT's_other_packings_above_it_eV_per_molecule": [0.03, 0.03]}], "between_the_densities": {"molecules_per_nm²_with_the_lowest_energy_per_molecule": {"rev-vdW-DF2": 3.81, "r²SCAN+rVV10": 3.81, "optB88-vdW": 3.81, "BEEF-vdW": 3.81}, "one_density_is_within_0.05_eV_of_the_lowest_in_every_method": true, "energy_of_each_added_molecule_eV": {"from 3.81 to 4.36 per nm²": {"rev-vdW-DF2": -1.2, "r²SCAN+rVV10": -1.2, "optB88-vdW": -1.6, "BEEF-vdW": -1.0}, "from 4.36 to 5.08 per nm²": {"rev-vdW-DF2": -1.1, "r²SCAN+rVV10": -1.0, "optB88-vdW": -1.6, "BEEF-vdW": -0.2}}, "note": "An added molecule's energy is a small difference between two layers, which magnifies their errors several times."}, "structure_of_one_layer": {"molecules_per_nm²": 5.08, "cell_Å": [[-0.0, 4.766, 0.0], [-4.127, -2.383, 0.0], [0.0, 0.0, 42.0]], "atoms_Å": ["Re 0.00 1.59 1.00 held", "Re -2.75 -1.59 3.23 held", "Re -0.01 1.61 5.54", "Re -2.76 3.18 7.62", "Re -2.75 1.59 1.00 held", "Re -1.38 0.79 3.23 held", "Re -2.77 1.59 5.53", "Re -1.39 0.79 7.62", "Re -1.38 -0.79 1.00 held", "Re 0.00 3.18 3.23 held", "Re -1.38 3.97 5.53", "Re -4.13 0.80 7.72", "N -4.24 0.69 10.03", "C -4.39 1.88 10.88", "C -4.80 1.58 12.32", "C -5.05 2.85 13.14", "C -5.57 2.57 14.55", "C -5.86 3.83 15.35", "C -6.41 3.55 16.75", "C -6.71 4.82 17.55", "C -7.26 4.55 18.95", "C -7.56 5.83 19.73", "C -8.10 5.58 21.14", "C -8.38 6.86 21.92", "C -8.89 6.61 23.34", "H -5.07 0.09 10.10", "H -3.43 0.12 10.31", "H -3.44 2.45 10.83", "H -5.14 2.53 10.38", "H -5.73 0.98 12.30", "H -4.04 0.95 12.81", "H -4.11 3.44 13.20", "H -5.77 3.49 12.60", "H -6.50 1.97 14.48", "H -4.84 1.94 15.10", "H -6.58 4.46 14.79", "H -4.94 4.44 15.43", "H -5.69 2.93 17.31", "H -7.33 2.95 16.67", "H -5.79 5.43 17.63", "H -7.43 5.45 16.98", "H -6.55 3.93 19.51", "H -8.19 3.95 18.87", "H -6.63 6.43 19.80", "H -8.28 6.44 19.17", "H -7.37 4.96 21.71", "H -9.02 4.97 21.08", "H -7.45 7.46 21.96", "H -9.11 7.47 21.35", "H -8.15 6.05 23.93", "H -9.10 7.56 23.86", "H -9.82 6.02 23.33"]}, "run_times": ["rev-vdW-DF2 relaxation of a molecule in VASP, with the learned potential PET-MAD-S choosing the steps, 2 runs (40 atoms): 335 to 375 s each on 32 vCPUs (AMD EPYC).", "single points of a molecule in VASP, in rev-vdW-DF2, optB88-vdW, BEEF-vdW (40 atoms): 439 s on 32 vCPUs (AMD EPYC).", "single points of a molecule in VASP, in r²SCAN+rVV10 (40 atoms): 391 s on 32 vCPUs (AMD EPYC).", "search over packings with the learned potential PET-MAD-S and D3, 2 runs (52 to 56 atoms): 229 to 232 s each on 16 vCPUs (AMD EPYC).", "rev-vdW-DF2 relaxation in VASP, with the learned potential PET-MAD-S choosing the steps, 10 runs (52 to 108 atoms): 972 to 9,453 s each on 32 vCPUs (AMD EPYC, Intel Xeon).", "rev-vdW-DF2 relaxation in VASP, with the learned potential PET-MAD-S choosing the steps, 7 runs (12 to 28 atoms): 529 to 1,999 s each on 16 vCPUs (AMD EPYC, Intel Xeon).", "single points in VASP, in rev-vdW-DF2, optB88-vdW, BEEF-vdW, 4 runs (52 to 108 atoms): 1,976 to 4,891 s each on 32 vCPUs (AMD EPYC, Intel Xeon).", "single points in VASP, in r²SCAN+rVV10, 6 runs (12 to 108 atoms): 1,740 to 5,586 s each on 32 vCPUs (AMD EPYC, Intel Xeon).", "single points in VASP, in rev-vdW-DF2, with spin, 3 runs (52 to 108 atoms): 456 to 4,009 s each on 32 vCPUs (AMD EPYC, Intel Xeon).", "single points in VASP, in rev-vdW-DF2, optB88-vdW, BEEF-vdW, 4 runs (12 to 28 atoms): 2,708 to 4,243 s each on 16 vCPUs (AMD EPYC).", "search over packings with the learned potential PET-MAD-S and D3 (108 atoms): 428 s on 32 vCPUs (Intel Xeon)."]}